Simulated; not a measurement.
{"reaction": "SiCl(CH3)3 + SiH4 → CH3SiCl(CH3)SiH3 + CH4", "what": "Silylation in the gas: the SiH3 of SiH4 takes the place of CH3 on Si, and that leaves with its H.", "about": "One reaction of two uncharged molecules in the gas. The first is a precursor for atomic layer or chemical vapour deposition, a fragment of one or the product of its earlier exchanges, and the other a co-reactant, etchant, by-product or radical that it may meet. Such reactions run where doses overlap, and are only analogues of those on a surface. The reaction was listed by rule, so the same pair may react faster in another way, and its molecules may never have been made. Each is taken as a monomer, though some, such as BH3 and many of Al's, dimerise. Formulas show which atoms are joined, and no multiple bonds.", "method": {"program": "PySCF 2.15.1, in Gaussian basis sets with density fitting. Elements beyond Kr have scalar-relativistic core potentials, and lighter ones no relativity.", "search": "The learned potential OrbMol-v2 searched each molecule's shapes, conformers and spins. It sought the path from random guesses with the bonds half made, and by drawing the free molecules together, and followed each saddle down on both sides. Isomers of one complex are taken to interconvert freely.", "structures": "The lowest few forms of each molecule and the lowest path's saddles were relaxed in ωB97X-D3(BJ), in def2-TZVP with def2-SVP on C and H. So were that path's intermediates, and the reactants' complex and the deepest one where the potential binds them by over 34 kJ/mol, in one whole spin. That functional also gave the harmonic vibrations (by finite differences), the dipoles, the Mayer bond orders and the Hirshfeld charges, whose free atoms are spherical, spin-restricted Hartree–Fock ones.", "energies": "Single points on those structures in def2-TZVPD, with no counterpoise correction. ωB97M-V is the main method, and each molecule has the spin that is lowest in it. Open shells are unrestricted, and so is a singlet saddle, pair's complex or molecule with a partly filled d shell, where ωB97X-D3(BJ) finds that lower. Those states were tested for stability only in that functional, from which the others start. The d⁰ molecules of Cr, Ru and Os were tested too, unless a doubt says otherwise, but are taken as open shells only where all four functionals prefer that by 8 kJ/mol or more, since exact exchange favours it. Other singlet molecules are restricted and untested. r²SCAN has no exact exchange, and usually puts barriers too low. Spin–orbit coupling is left out, but for the levels of free O, OH and halogen atoms, which are from separate first-order PBE0 runs in our DFT code.", "CCSD(T)": "On restricted Hartree–Fock orbitals with a frozen core, in def2-TZVPP, plus MP2's change on going to def2-QZVPP. It isn't extrapolated to a complete basis. Transition metals' outer s and p shells, and the d shells of Ga to Br and In to I, are correlated in these valence bases with no counterpoise correction, which overbinds their saddles and complexes (by up to 26 kJ/mol, or 39%, in a few tests in MP2).", "thermal_terms": "Ideal gases at 1 bar, of rigid rotors with unscaled harmonic vibrations, each in one conformer. The entropy of modes under about 100 cm⁻¹ is damped by Grimme's formula. All the methods share these terms.", "rates": "Transition-state theory from the free reactants over each saddle, with Eckart's tunnelling. That is in series with their meeting, as hard spheres 5 Å across, and with the products' parting, by detailed balance with such a meeting (or for a single product, with its falling apart at kT/h). They're forward rates, in the limit of high pressure, with any complex in a steady state. An error of 10 kJ/mol changes one eightfold at 300 °C. The shared entropies' error can be tenfold too, and isn't in the spread."}, "known_errors": ["Against measurements on small molecules, ωB97M-V missed three of our five marks. Its reaction enthalpies are off by 7 kJ/mol on average (8%) in 27 cases with no transition metal, which passed, and by 20 (24%) in 14 with one, which missed. Its 16 rates of abstraction are off threefold on average, which passed. Its 12 other rates are off twentyfold, and their changes between like cases by 106%, which missed. The worst are its only two of transition metals: Ti(NMe2)4 with NH3 is ten million times too slow, for no known reason, and Fe(CO)4 with H2, which changes spin, 20,000 times too fast. Its 20 activation energies are off by 7 kJ/mol (42%), which missed. In that order CCSD(T), which lacks that Ti case, is off by 6%, 16%, elevenfold, eightfold and 21%. Four more cases have no calculated rate. Nearly all the rates are of silanes and germanes, and none is of Mo, W, Ru, Rh or Ir, nor of an exchange between centres, a silylation, an addition to an oxo or a transfer of O.", "In 47 random cases with a rate, most of them small, a separate search from other random starts gave one over ten times higher in 1 (2%), by 300,000 times, and over ten times lower in 2.", "DFT refines only the potential's lowest saddle for a stage, unless that fails. "], "molecules": {"SiCl(CH3)3": {"spin": "singlet", "reacting_bonds": ["Si–C 1.86 Å, order 1.15"], "charges_e": ["Si +0.39"], "dipole_D": 2.32, "symmetry_number": 3}, "SiH4": {"spin": "singlet", "reacting_bonds": ["H–Si 1.48 Å, order 0.96"], "dipole_D": 0.0, "symmetry_number": 12}, "CH3SiCl(CH3)SiH3": {"spin": "singlet", "reacting_bonds": ["Si–Si 2.33 Å, order 0.93"], "charges_e": ["Si +0.29"], "dipole_D": 2.16, "symmetry_number": 1}, "CH4": {"spin": "singlet", "reacting_bonds": ["H–C 1.10 Å, order 1.00"], "dipole_D": 0.0, "symmetry_number": 12}}, "reaction_enthalpy_at_298_K_kJ_mol": {"ωB97M-V": 17.4, "PW6B95-D3(BJ)": 6.0, "PBE0-D3(BJ)": 2.3, "r²SCAN-D4": 7.7, "CCSD(T)": 12.6, "range": "15.1 kJ/mol, 164% of their mean size", "signs": "agree"}, "of_which_zero_point_kJ_mol": 4.4, "reaction_entropy_at_298_K_J_mol_K": 14.1, "ωB97M-V_reaction_free_energy_at_1_bar_kJ_mol": {"100 °C": 12.4, "200 °C": 11.4, "300 °C": 10.5, "400 °C": 9.6}, "paths": [{"whole_spin": "singlet", "tries": 128, "path": "The lowest found. A lower one may exist.", "stages": [{"saddle_between": "the reactants' complex and the products' complex, by descents on the potential, whose saddle is like this one", "imaginary_mode_cm-1": "1348i", "enthalpy_over_the_free_reactants_at_298_K_kJ_mol": {"ωB97M-V": 315.6, "PW6B95-D3(BJ)": 298.8, "PBE0-D3(BJ)": 284.6, "r²SCAN-D4": 286.7, "CCSD(T)": 319.6, "range": "35.0 kJ/mol, 12% of their mean size", "signs": "agree"}, "of_which_zero_point_kJ_mol": 2.9, "entropy_at_298_K_J_mol_K": -137.2, "parting": ["Si–C 2.16 Å, order 0.64", "H–Si 1.79 Å, order 0.34"], "forming": ["Si–Si 2.58 Å, order 0.51", "H–C 1.54 Å, order 0.27"], "other_bonds_between_the_two": ["Si–H 1.58 Å, order 0.36"], "charge_on_the_first_reactants_atoms_e": -0.05, "structure_Å": "C 0.00 0.00 0.00; H 0.62 0.78 0.46; H -1.06 0.30 0.11; H 0.21 -0.07 -1.08; Si 0.25 -1.66 0.82; C 1.84 -2.54 1.16; H 2.55 -1.92 1.72; H 1.63 -3.44 1.76; H 2.30 -2.88 0.22; C 0.28 -0.73 2.77; H 1.20 -0.14 2.61; H 0.46 -1.40 3.63; H -0.54 -0.04 3.02; Cl -0.32 -2.88 -0.96; Si -1.91 -2.88 1.52; H -1.55 -4.31 1.41; H -0.67 -1.73 2.10; H -2.49 -2.67 2.89; H -2.91 -2.42 0.53"}]}], "rates": {"°C": [100, 200, 300, 400], "log10_rate_constant_cm3_per_molecule_and_s": {"ωB97M-V": [-57.2, -48.0, -42.0, -37.6], "PW6B95-D3(BJ)": [-54.8, -46.2, -40.4, -36.3], "PBE0-D3(BJ)": [-52.8, -44.6, -39.1, -35.2], "r²SCAN-D4": [-53.1, -44.8, -39.3, -35.4], "CCSD(T)": [-57.7, -48.5, -42.3, -38.0], "range": [4.9, 3.9, 3.2, 2.8]}, "ωB97M-V_log10_chance_per_collision": [-47.8, -38.7, -32.7, -28.4], "ωB97M-V_limited_at_300_°C_by": "a saddle", "ωB97M-V_tunnelling_factor_at_the_highest_saddle": [4.6, 2.3, 1.7, 1.5]}, "run_times": ["search over shapes, conformers and spins, with the learned potential OrbMol-v2, 4 runs (5 to 14 atoms): 9 to 29 s each on 4 vCPUs (AMD EPYC, Intel Xeon).", "ωB97X-D3(BJ) relaxations and vibrations, and single points in four functionals, in PySCF, 2 runs (14 atoms): 279 to 282 s each on 8 vCPUs (AMD EPYC, Intel Xeon).", "ωB97X-D3(BJ) relaxations and vibrations, and single points in four functionals, in PySCF, 2 runs (5 atoms): 15 to 24 s each on 4 vCPUs (AMD EPYC).", "search for a reaction's path, with the learned potential OrbMol-v2, 2 runs (19 atoms): 340 to 461 s each on 16 vCPUs (Intel Xeon).", "ωB97X-D3(BJ) saddle search and vibrations, and single points in four functionals, in PySCF (19 atoms): 857 s on 8 vCPUs (AMD EPYC).", "CCSD(T) in a triple-zeta basis, and MP2 in that and a quadruple-zeta one, in PySCF, 3 runs (14 to 19 atoms): 504 to 2,110 s each on 16 vCPUs (AMD EPYC).", "CCSD(T) in a triple-zeta basis, and MP2 in that and a quadruple-zeta one, in PySCF, 2 runs (5 atoms): 7 to 38 s each on 4 vCPUs (AMD EPYC)."]}